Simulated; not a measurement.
{"material": "P4₂/mnm MoO₂(100) on P6₃mc AlN(11-20)", "family": "metals on semiconductors and insulators", "design": {"substrate": "AlN", "film": "MoO2 P4_2/mnm", "fit": 1}, "method": "One abrupt interface between two stoichiometric slabs in vacuum, at 0 K, with the film strained to the substrate. Indices are on the axes of each space group's standard setting. Each crystal was relaxed beforehand in r²SCAN+rVV10 in VASP. The learned potential PET-MAD ranked its faces and endings, and with D3 chose the arrangement, and but for magnetic metals and some other magnets set the film's thinning and inner displacements and each slab's far face, which DFT holds as they are. r²SCAN+rVV10 in our DFT code (PAW, 480 eV, dipole correction) relaxed up to 6 Å on each side of the interface, and the same atoms of each slab alone, for up to three pairs of endings. The values are those of the pair with the highest work of separation less the cost of its two cuts, which is the potential's less what the bare slabs gain in DFT. Band edges are those of the unstrained bulk crystals in HSE06, plus any spin–orbit shift from r²SCAN in VASP, lined up by the atoms' potentials in each slab's middle, and followed to the interface along any field there.", "check_against_measurements": {"summary": "The barriers were compared with published measurements on 249 pairs, whatever face was measured and with a pair's two barriers related by its measured gap, and were 0.45 eV off for electrons and 0.53 for holes (root mean square), with the largest misses on wide gaps. Their differences between two substrates under one metal beat predicting none, though for electrons only narrowly without the gaps of over 5 eV, but those between two metals on one substrate didn't: they were 0.44 eV off against 0.38, though 70% of those measured at 0.2 eV or more had the right sign. The works were compared with those of 62 pairs, mostly from liquid drops on ceramics or glass and then raised by 28% (the median by which the solid metals' calculated surface energies exceed their liquids' measured surface tensions), and were 0.76 J/m² too high on average, most of all on nitrides, SiC and diamond, and their differences were worse than predicting none (1.04 against 0.54 J/m²). The dipole is unchecked. Where two metals' barriers were calculated to differ by 0.65 eV or more, the measured difference was typically a third of that, so a ranking of metals is the calculation's, and may not hold in real contacts. The 25 electron barriers that were calculated at 0.6 eV or less, with 1.5 eV or more for holes, were 0.5 eV too low on average. About a fifth of the library was added after this comparison: most of its magnets, ordered alloys and semimetals, every crystal of over 24 atoms, and those with Pr, Nd or a noble gas. Eleven electron barriers with those metals, seven of them Cr's, were then 0.77 eV off, or 0.43 without Cr on BN, which was 2.2 eV too low. Three more were stopped unfinished.", "properties": {"electron barrier": {"bar": "missed, with an error in a change of substrate of 0.63 eV, against a bar of 0.40 and 1.31 for predicting no change", "least_change_taken_as_resolved": "0.65 eV"}, "hole barrier": {"bar": "missed, with an error in a change of substrate of 0.80 eV, against a bar of 0.40 and 1.71 for predicting no change", "least_change_taken_as_resolved": "0.8 eV"}}, "failed": {"a barrier's change between two metals on one substrate": "an error of 0.44 eV, against a bar of 0.40 and 0.38 for predicting no change", "work of separation": "an error in a change of 1.04 J/m², against a bar of 0.45 and 0.54 for predicting no change"}}, "known_limit": "Against measurements of liquid metals on crystals with a gap, this method's works of separation did worse than predicting no change. They are those of ideal, clean faces, and can be many times the measured ones, above all on diamond, SiC and nitrides.", "warnings": ["MoO₂ is taken to have no magnetic order, and so has no spin here, whether or not r²SCAN would give it a moment.", "Nothing tests how far the two crystals would react in time, or whether this interface could be grown. Other faces, endings or oxygen contents can give very different values."], "caution": "Some of these results are doubtful; see the notes after them.", "substrate": {"formula": "AlN", "space_group": "P6_3mc", "lattice_lengths_A": [3.102, 3.102, 4.972], "face": "(11-20)", "cells_in_the_ending": 1, "outer_planes_before_relaxing": "Al₂N₂, Al₂N₂ at 1.6 Å", "on_the_relaxed_bare_face": "each element's outermost atom lies at a depth of 0.0 Å for N and 0.2 Å for Al", "hse06_gap_eV": 5.64, "r2scan_rvv10_gap_without_spin_orbit_coupling_eV": 4.88, "spin_orbit_coupling_included": false, "bare_ionisation_energy_eV": 6.85, "bare_electron_affinity_eV": 1.2}, "film": {"formula": "MoO2", "space_group": "P4_2/mnm", "lattice_lengths_A": [4.912, 4.912, 2.706], "face": "(100)", "cells_in_the_ending": 1, "outer_planes_before_relaxing": "O, Mo at 1.1 Å, O at 2.1 Å, O at 2.5 Å", "on_the_relaxed_bare_face": "each element's outermost atom lies at a depth of 0.0 Å for O and 1.3 Å for Mo", "note": "The lattice lengths are the unstrained crystal's, and the bare levels the strained film's.", "bare_work_function_eV": 6.31}, "fit": "2 cells of MoO₂(100) on 1 of AlN(11-20), with [010] along [0001], in 26.7 Å² and 78 atoms; the film is strained by +1.2% and −0.7% in the plane and −0.7% along its normal", "values": {"electron_barrier_eV": 3.41, "hole_barrier_eV": 2.23, "work_of_separation_J_per_m2": 1.97, "shortest_distance_across_A": 1.75, "interface_dipole_eV": 1.7}, "standard_errors": {}, "definitions": {"electron_barrier_eV": "The substrate's conduction edge less the Fermi level.", "hole_barrier_eV": "The Fermi level less the substrate's valence edge.", "work_of_separation_J_per_m2": "The energy to part the interface into two relaxed slabs, with the film still strained.", "shortest_distance_across_A": "The shortest distance between an atom of the substrate and one of the film.", "interface_dipole_eV": "How far joining raises the film's levels against the substrate's, from where a common vacuum level puts them."}, "search": ["the learned potential PET-MAD, with D3's dispersion, relaxed 32 placings, and has a work of separation of 1.61 J/m² for this one", "AlN ends, before relaxing and in one cell of its face, in Al₂N₂, Al₂N₂ at 1.6 Å", "MoO₂ ends, before relaxing and in one cell of its face, in O, Mo at 1.1 Å, O at 2.1 Å, O at 2.5 Å"], "other_endings": [], "bonding": "shortest distance across 1.75 Å (O–Al, the film's atom first); contacts within 1.17 times their covalent radii and 0.7 Å of both atoms' shortest: O–Al 7.5 per nm² at 1.75–1.76 Å, Mo–N 3.7 per nm² at 2.26 Å", "structure": {"cell_A": [[4.972, 0.0, 0.0], [0.0, 5.372, 0.0], [0.0, 0.0, 44.8]], "symbols": "Al Al N N Al Al N N Al Al N N Al Al N N Al Al N N Al Al N N Al Al N N Al Al N N Al Al N N Al Al N N Al Al N N Al Al N N O Mo O O Mo O O Mo O O Mo O O Mo O O Mo O O Mo O O Mo O O Mo O O Mo O", "substrate_atoms": 48, "positions_from_the_learned_potential_A": [[4.87, 0.73, 7.42], [2.38, 4.64, 7.42], [3.11, 0.9, 7.25], [0.62, 4.48, 7.25], [0.0, 3.57, 8.73], [2.49, 1.8, 8.73], [3.08, 3.58, 8.77], [0.59, 1.79, 8.77], [4.96, 0.89, 10.35], [2.48, 4.48, 10.34], [3.06, 0.91, 10.33], [0.58, 4.47, 10.33], [4.96, 3.58, 11.88], [2.48, 1.79, 11.88], [3.07, 3.58, 11.88], [0.58, 1.79, 11.88], [4.96, 0.9, 13.43], [2.48, 4.48, 13.43], [3.07, 0.9, 13.43], [0.58, 4.48, 13.43], [4.96, 3.58, 14.98], [2.48, 1.79, 14.98], [3.07, 3.58, 14.98], [0.58, 1.79, 14.98], [4.96, 0.9, 16.53], [2.48, 4.48, 16.53], [3.07, 0.9, 16.53], [0.58, 4.48, 16.53], [4.96, 3.58, 18.08], [2.48, 1.79, 18.08], [3.07, 3.58, 18.08], [0.58, 1.79, 18.08], [4.97, 0.9, 19.63], [2.48, 4.47, 19.64], [3.07, 0.88, 19.6], [0.58, 4.48, 19.63], [4.97, 3.59, 21.19], [2.48, 1.78, 21.12], [3.06, 3.57, 21.21], [0.59, 1.8, 21.17], [0.01, 0.94, 22.78], [2.45, 4.47, 22.78], [3.1, 0.85, 22.61], [0.56, 4.52, 22.74], [4.9, 3.6, 24.25], [2.44, 1.8, 23.98], [3.04, 3.53, 24.38], [0.64, 1.92, 24.26], [2.2, 1.64, 37.55], [2.05, 0.29, 36.2], [0.89, 1.64, 35.32], [3.46, 0.29, 34.99], [4.5, 1.63, 33.8], [0.61, 0.29, 32.78], [3.09, 1.64, 32.51], [2.03, 0.29, 31.4], [0.97, 1.65, 30.32], [3.5, 0.28, 30.01], [4.46, 1.79, 28.94], [0.5, 0.34, 27.96], [2.94, 1.69, 27.72], [1.94, 0.12, 26.75], [2.9, 0.94, 25.44], [2.2, 4.32, 37.55], [2.05, 2.98, 36.2], [0.89, 4.32, 35.32], [3.46, 2.98, 34.99], [4.5, 4.32, 33.8], [0.61, 2.98, 32.78], [3.09, 4.32, 32.51], [2.03, 2.98, 31.4], [0.98, 4.31, 30.31], [3.46, 3.01, 30.12], [4.55, 4.19, 29.01], [0.6, 2.96, 27.8], [3.16, 4.26, 27.53], [2.07, 3.11, 26.3], [0.72, 4.43, 25.63]], "relaxed_positions_A": [[4.87, 0.73, 7.42], [2.38, 4.64, 7.42], [3.11, 0.9, 7.25], [0.62, 4.48, 7.25], [0.0, 3.57, 8.73], [2.49, 1.8, 8.73], [3.08, 3.58, 8.77], [0.59, 1.79, 8.77], [4.96, 0.89, 10.35], [2.48, 4.48, 10.34], [3.06, 0.91, 10.33], [0.58, 4.47, 10.33], [4.96, 3.58, 11.88], [2.48, 1.79, 11.88], [3.07, 3.58, 11.88], [0.58, 1.79, 11.88], [4.96, 0.9, 13.43], [2.48, 4.48, 13.43], [3.07, 0.9, 13.43], [0.58, 4.48, 13.43], [4.96, 3.58, 14.98], [2.48, 1.79, 14.98], [3.07, 3.58, 14.98], [0.58, 1.79, 14.98], [4.96, 0.9, 16.53], [2.48, 4.48, 16.53], [3.07, 0.9, 16.53], [0.58, 4.48, 16.53], [4.96, 3.58, 18.08], [2.48, 1.79, 18.08], [3.07, 3.58, 18.08], [0.58, 1.79, 18.08], [4.97, 0.89, 19.64], [2.48, 4.47, 19.64], [3.07, 0.89, 19.61], [0.58, 4.47, 19.63], [4.97, 3.59, 21.19], [2.48, 1.79, 21.13], [3.06, 3.58, 21.21], [0.59, 1.79, 21.21], [0.02, 0.9, 22.81], [2.47, 4.47, 22.79], [3.11, 0.86, 22.62], [0.57, 4.48, 22.74], [4.87, 3.56, 24.24], [2.5, 1.8, 24.05], [3.03, 3.52, 24.38], [0.69, 1.88, 24.37], [2.01, 1.92, 37.43], [1.86, 0.58, 36.08], [0.7, 1.93, 35.21], [3.27, 0.58, 34.87], [4.31, 1.92, 33.68], [0.42, 0.58, 32.66], [2.9, 1.92, 32.39], [1.84, 0.58, 31.28], [0.77, 1.94, 30.21], [3.31, 0.59, 29.89], [4.31, 2.05, 28.84], [0.35, 0.6, 27.85], [2.83, 1.99, 27.47], [1.76, 0.41, 26.48], [3.08, 0.71, 25.29], [2.01, 4.61, 37.43], [1.86, 3.27, 36.08], [0.7, 4.61, 35.21], [3.27, 3.27, 34.87], [4.31, 4.61, 33.68], [0.42, 3.27, 32.66], [2.9, 4.61, 32.39], [1.84, 3.27, 31.28], [0.78, 4.6, 30.23], [3.24, 3.27, 29.99], [4.34, 4.48, 28.87], [0.47, 3.26, 27.74], [2.93, 4.58, 27.52], [1.93, 3.38, 26.35], [0.59, 4.56, 25.5]], "largest_force_eV_per_A": 0.066}, "notes_on_the_results": {"warnings": ["The joined cell has rearranged, moving an atom of O in MoO₂ by 2.6 Å, and another search could end elsewhere.", "The crystals have begun to react or mix, and the values include that. These atoms have lost at least half of their shortest bonds to their own crystal, and are bonded to the other: 1 O of MoO₂ (from Mo to Al)."]}, "run_times": ["structure search with the learned potential PET-MAD and D3 (78 atoms): 228 s on 16 vCPUs (AMD EPYC).", "r²SCAN+rVV10 potentials and edges of a bulk crystal in our DFT code (4 atoms): 4 s on 16 vCPUs (AMD EPYC).", "HSE06 band edges of a bulk crystal in our DFT code (4 atoms): 8 s on 16 vCPUs (Intel Xeon).", "r²SCAN+rVV10 relaxation of a slab in our DFT code, 3 runs (30 to 78 atoms): 48 to 605 s each on 16 vCPUs (AMD EPYC, Intel Xeon).", "r²SCAN+rVV10 single point of a slab in our DFT code, 3 runs (30 to 78 atoms): 22 to 136 s each on 16 vCPUs (AMD EPYC)."]}